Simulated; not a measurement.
{"formula": "NaAgCl3", "space_group": "R-3c", "property": "plasma frequency and Fermi velocity", "method": {"name": "r²SCAN", "program": "The DFT code and BoltzTraP2 26.3.1", "known_error": "In our tests on 28 metals, its plasma frequencies missed the measured ones by 13% in the median and were mostly too high, most of all in the magnets Fe and FeSn, at 1.7 and 2.6 times the measured."}, "notes": ["BoltzTraP2 interpolated the bands from 5340 irreducible k-points. The sums over the Fermi surface are at 300 K, without spin–orbit coupling. The plasma frequency is Drude's, unscreened. All electrons are taken to have one mean free path λ, which isn't calculated. Correlations that make electrons heavier are left out."], "caution": "The crystal's structure or ground state is in some doubt; see the notes after the results.", "values": {"plasma_frequency_eV": 2.78, "rms_fermi_velocity_1e5_m_per_s": 4.57, "resistivity_times_mean_free_path_1e-16_ohm_m2": 30.2, "lowest_plasma_frequency_eV": 2.7, "highest_plasma_frequency_eV": 2.92, "resistivity_times_mean_free_path_along_best_axis_1e-16_ohm_m2": 27.9, "resistivity_times_mean_free_path_along_worst_axis_1e-16_ohm_m2": 31.5}, "structure": {"cell": {"a": 6.92, "c": 17.111}, "sites": [["Na", "6a", 0, 0, 0.25], ["Ag", "6b", 0, 0, 0], ["Cl", "18e", 0.3998, 0, 0.25]], "relaxed_in": "r²SCAN", "starting_structure": "a guess, made by putting other elements into another crystal's structure, and relaxing or resizing it with learned potentials"}, "ground_state": {"method": "r²SCAN", "program": "dft", "energy_above_hull_meV_per_atom": 28, "magnetic_order": "none"}, "notes_on_the_results": {"notes": ["The plasma frequency is 2.70 eV in the ab plane and 2.92 along c, with a root mean square of 2.78. On their own k-mesh, these sums have 0.33 states per eV and atom at the Fermi level.", "The resistivity times λ is 31.5 × 10⁻¹⁶ Ω m² in the ab plane and 27.9 along c, with a harmonic mean of 30.2.", "The remaining notes are on the crystal's structure and ground state.", "The crystal lies 28 meV per atom above another structure of this formula, one built by analogy with a form of NaCuF₃, in space group P2_1/c.", "By the formula's charges, there are holes on its Ag or its anions, which r²SCAN may spread too far. So the real crystal may have moments or a gap, as most other salts with such holes do in our calculations."]}, "run_times": {"this_property": ["r²SCAN single point with band energies (10 atoms, 6×6×6 k-mesh, bands at 44 k-points): 20 s on 4 vCPUs (Intel Xeon).", "r²SCAN single point with band energies, 14 runs (10 atoms, 6×6×6 k-mesh): from 6 s (bands at 320 k-points) to 43 s (bands at 1,335 k-points) on 16 vCPUs, summing to 4.5 min.", "BoltzTraP2, band interpolation and Boltzmann transport, 5 runs (10 atoms, 3 bands): from 2 s (44 irreducible k-points) to 20 s (1,834 irreducible k-points) on 4 vCPUs (AMD EPYC), summing to 31 s.", "BoltzTraP2, band interpolation and Boltzmann transport (10 atoms, 3 bands, 5,340 irreducible k-points): 90 s on 32 vCPUs (AMD EPYC).", "Together these used 2.1 vCPU-hours."]}}